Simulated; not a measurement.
{"series": "On bare β-Ga₂O₃(010), one Ga atom takes 3 Cl and then 1 of a neutral base", "what_changes": "the ligand", "about": "These values are gathered from the members' own records, and the series may have further members that aren't given here. A pair of members is compared in the methods that have both. The methods disagree on it if two put it in opposite orders, each by more than any stated margin, and it's otherwise too close to tell if one is within that margin. Signs are counted likewise. A percentage is null where the mean size is within the margin. Agreement between methods doesn't show that they're right.", "quantities": [{"quantity": "the energy to take up the last ligand, in eV", "methods_and_checks": ["A model of a step in thermal atomic layer etching. Materials and reagents are varied systematically, so this pair needn't be a known or workable etch. Each value is the energy of its equation's right side less the left, so a large positive one is a very unfavourable step. What isn't in square brackets is a gas. Each gas is the one written molecule, though some would condense or form dimers, as those of Al and Ga do strongly. Plane-wave PAW DFT, with no zero-point terms. Learned potentials proposed the structures, r²SCAN+rVV10 converged them, and any other method is a single point on those. RPBE has no dispersion term, so can put a state that dispersion binds, as it does a large adsorbed molecule, far too high. This sort of step hasn't been checked against measurements on surfaces. With two or more ligands on the atom, one search alone can miss a far lower form. "], "members": [{"member": "CH₃CN", "note": "[Ga with 3 Cl, 3 H] + CH₃CN → [Ga with 3 Cl and 1 CH₃CN, 3 H]. With 3 Cl, 1 of the surface's own O has changed site. That state's energy includes this, on which the methods can differ much. With 3 Cl, the Ga atom has moved 3.7 Å from its site, and is already partly removed. With 3 Cl and 1 CH₃CN, 1 of the surface's own O has changed site. That state's energy includes this, on which the methods can differ much. With 3 Cl and 1 CH₃CN, the Ga atom has moved 2.8 Å from its site, and is already partly removed. By a learned potential, the surface with 3 Cl and 1 CH₃CN on its Ga atom and 3 H on its O atoms is metastable by about 1.2 eV. The whole face can rebuild to a lower form.", "r²SCAN+rVV10": -0.26, "HSE06-D3(BJ)": -0.28, "rev-vdW-DF2": -0.27, "RPBE": 0.06, "ωB97M-V": -0.23}, {"member": "CO", "note": "[Ga with 3 Cl, 3 H] + CO → [Ga with 3 Cl and 1 CO, 3 H]. With 3 Cl, 1 of the surface's own O has changed site. That state's energy includes this, on which the methods can differ much. With 3 Cl, the Ga atom has moved 3.7 Å from its site, and is already partly removed. With 3 Cl and 1 CO, 2 of the surface's own O have changed site. That state's energy includes this, on which the methods can differ much. With 3 Cl and 1 CO, the Ga atom has moved 4.3 Å from its site, and is already partly removed. With 3 Cl and 1 CO, a ligand is mainly bonded to a neighbouring Ga atom. By a learned potential, the surface with 3 Cl and 1 CO on its Ga atom and 3 H on its O atoms is metastable by about 1.0 eV. The whole face can rebuild to a lower form.", "r²SCAN+rVV10": 0.17, "HSE06-D3(BJ)": 0.21, "rev-vdW-DF2": 0.18, "RPBE": 0.47, "ωB97M-V": 0.23}, {"member": "DME", "note": "[Ga with 3 Cl, 3 H] + DME → [Ga with 3 Cl and 1 DME, 3 H]. With 3 Cl, 1 of the surface's own O has changed site. That state's energy includes this, on which the methods can differ much. With 3 Cl, the Ga atom has moved 3.7 Å from its site, and is already partly removed. With 3 Cl and 1 DME, 1 of the surface's own O has changed site. That state's energy includes this, on which the methods can differ much. With 3 Cl and 1 DME, the Ga atom has moved 4.2 Å from its site, and is already partly removed. With 3 Cl and 1 DME, a ligand is mainly bonded to a neighbouring Ga atom. DME is 1,2-dimethoxyethane. By a learned potential, the surface with 3 Cl and 1 DME on its Ga atom and 3 H on its O atoms is metastable by about 0.9 eV. The whole face can rebuild to a lower form.", "r²SCAN+rVV10": -1.12, "HSE06-D3(BJ)": -0.93, "rev-vdW-DF2": -0.84, "RPBE": 0.72, "ωB97M-V": -1.22}, {"member": "NH₃", "note": "[Ga with 3 Cl, 3 H] + NH₃ → [Ga with 3 Cl and 1 NH₃, 3 H]. With 3 Cl, 1 of the surface's own O has changed site. That state's energy includes this, on which the methods can differ much. With 3 Cl, the Ga atom has moved 3.7 Å from its site, and is already partly removed. With 3 Cl and 1 NH₃, 1 of the surface's own O has changed site. That state's energy includes this, on which the methods can differ much. With 3 Cl and 1 NH₃, the Ga atom has moved 2.5 Å from its site, and is already partly removed. By a learned potential, the surface with 3 Cl and 1 NH₃ on its Ga atom and 3 H on its O atoms is metastable by about 0.9 eV. The whole face can rebuild to a lower form.", "r²SCAN+rVV10": -0.81, "HSE06-D3(BJ)": -0.83, "rev-vdW-DF2": -0.83, "RPBE": -0.55, "ωB97M-V": -0.79}, {"member": "NMe₃", "note": "[Ga with 3 Cl, 3 H] + NMe₃ → [Ga with 3 Cl and 1 NMe₃, 3 H]. With 3 Cl, 1 of the surface's own O has changed site. That state's energy includes this, on which the methods can differ much. With 3 Cl, the Ga atom has moved 3.7 Å from its site, and is already partly removed. With 3 Cl and 1 NMe₃, 2 of the surface's own O have changed site. That state's energy includes this, on which the methods can differ much. With 3 Cl and 1 NMe₃, the Ga atom has moved 4.3 Å from its site, and is already partly removed. With 3 Cl and 1 NMe₃, a ligand is mainly bonded to a neighbouring Ga atom. NMe₃ is trimethylamine. By a learned potential, the surface with 3 Cl and 1 NMe₃ on its Ga atom and 3 H on its O atoms is metastable by about 0.9 eV. The whole face can rebuild to a lower form.", "r²SCAN+rVV10": -0.89, "HSE06-D3(BJ)": -0.8, "rev-vdW-DF2": -0.8, "RPBE": 0.06, "ωB97M-V": -0.94}, {"member": "N₂H₄", "note": "[Ga with 3 Cl, 3 H] + N₂H₄ → [Ga with 3 Cl and 1 N₂H₄, 3 H]. With 3 Cl, 1 of the surface's own O has changed site. That state's energy includes this, on which the methods can differ much. With 3 Cl, the Ga atom has moved 3.7 Å from its site, and is already partly removed. With 3 Cl and 1 N₂H₄, 1 of the surface's own O has changed site. That state's energy includes this, on which the methods can differ much. With 3 Cl and 1 N₂H₄, the Ga atom has moved 4.1 Å from its site, and is already partly removed. By a learned potential, the surface with 3 Cl and 1 N₂H₄ on its Ga atom and 3 H on its O atoms is metastable by about 0.5 eV. The whole face can rebuild to a lower form.", "r²SCAN+rVV10": -1.68, "HSE06-D3(BJ)": -1.57, "rev-vdW-DF2": -1.52, "RPBE": -0.73, "ωB97M-V": -1.57}, {"member": "PEt₃", "note": "[Ga with 3 Cl, 3 H] + PEt₃ → [Ga with 3 Cl and 1 PEt₃, 3 H]. With 3 Cl, 1 of the surface's own O has changed site. That state's energy includes this, on which the methods can differ much. With 3 Cl, the Ga atom has moved 3.7 Å from its site, and is already partly removed. With 3 Cl and 1 PEt₃, 2 of the surface's own O have changed site. That state's energy includes this, on which the methods can differ much. With 3 Cl and 1 PEt₃, the Ga atom has moved 4.2 Å from its site, and is already partly removed. With 3 Cl and 1 PEt₃, a ligand is mainly bonded to a neighbouring Ga atom. PEt₃ is triethylphosphine. By a learned potential, the surface with 3 Cl and 1 PEt₃ on its Ga atom and 3 H on its O atoms is metastable by about 0.8 eV. The whole face can rebuild to a lower form.", "r²SCAN+rVV10": -1.25, "HSE06-D3(BJ)": -1.29, "rev-vdW-DF2": -1.14, "RPBE": -0.17, "ωB97M-V": -1.24}, {"member": "PMe₃", "note": "[Ga with 3 Cl, 3 H] + PMe₃ → [Ga with 3 Cl and 1 PMe₃, 3 H]. With 3 Cl, 1 of the surface's own O has changed site. That state's energy includes this, on which the methods can differ much. With 3 Cl, the Ga atom has moved 3.7 Å from its site, and is already partly removed. With 3 Cl and 1 PMe₃, 2 of the surface's own O have changed site. That state's energy includes this, on which the methods can differ much. With 3 Cl and 1 PMe₃, the Ga atom has moved 4.2 Å from its site, and is already partly removed. With 3 Cl and 1 PMe₃, a ligand is mainly bonded to a neighbouring Ga atom. PMe₃ is trimethylphosphine. By a learned potential, the surface with 3 Cl and 1 PMe₃ on its Ga atom and 3 H on its O atoms is metastable by about 0.8 eV. The whole face can rebuild to a lower form.", "r²SCAN+rVV10": -1.12, "HSE06-D3(BJ)": -1.13, "rev-vdW-DF2": -1.02, "RPBE": -0.29, "ωB97M-V": -1.07}, {"member": "THF", "note": "[Ga with 3 Cl, 3 H] + THF → [Ga with 3 Cl and 1 THF, 3 H]. With 3 Cl, 1 of the surface's own O has changed site. That state's energy includes this, on which the methods can differ much. With 3 Cl, the Ga atom has moved 3.7 Å from its site, and is already partly removed. With 3 Cl and 1 THF, 2 of the surface's own O have changed site. That state's energy includes this, on which the methods can differ much. With 3 Cl and 1 THF, the Ga atom has moved 4.3 Å from its site, and is already partly removed. With 3 Cl and 1 THF, a ligand is mainly bonded to a neighbouring Ga atom. THF is tetrahydrofuran. By a learned potential, the surface with 3 Cl and 1 THF on its Ga atom and 3 H on its O atoms is metastable by about 1.0 eV. The whole face can rebuild to a lower form.", "r²SCAN+rVV10": -0.59, "HSE06-D3(BJ)": -0.47, "rev-vdW-DF2": -0.48, "RPBE": 0.31, "ωB97M-V": -0.64}, {"member": "TMEDA", "note": "[Ga with 3 Cl, 3 H] + TMEDA → [Ga with 3 Cl and 1 TMEDA, 3 H]. With 3 Cl, 1 of the surface's own O has changed site. That state's energy includes this, on which the methods can differ much. With 3 Cl, the Ga atom has moved 3.7 Å from its site, and is already partly removed. With 3 Cl and 1 TMEDA, 1 of the surface's own O has changed site. That state's energy includes this, on which the methods can differ much. With 3 Cl and 1 TMEDA, the Ga atom has moved 4.3 Å from its site, and is already partly removed. TMEDA is tetramethylethylenediamine. By a learned potential, the surface with 3 Cl and 1 TMEDA on its Ga atom and 3 H on its O atoms is metastable by about 0.4 eV. The whole face can rebuild to a lower form.", "r²SCAN+rVV10": -1.64, "HSE06-D3(BJ)": -1.46, "rev-vdW-DF2": -1.34, "RPBE": 0.66, "ωB97M-V": -1.73}, {"member": "en", "note": "[Ga with 3 Cl, 3 H] + en → [Ga with 3 Cl and 1 en, 3 H]. With 3 Cl, 1 of the surface's own O has changed site. That state's energy includes this, on which the methods can differ much. With 3 Cl, the Ga atom has moved 3.7 Å from its site, and is already partly removed. With 3 Cl and 1 en, 1 of the surface's own O has changed site. That state's energy includes this, on which the methods can differ much. With 3 Cl and 1 en, the Ga atom has moved 4.0 Å from its site, and is already partly removed. With 3 Cl and 1 en, a ligand is mainly bonded to a neighbouring Ga atom. en is ethylenediamine. By a learned potential, the surface with 3 Cl and 1 en on its Ga atom and 3 H on its O atoms is metastable by about 1.2 eV. The whole face can rebuild to a lower form.", "r²SCAN+rVV10": -2.04, "HSE06-D3(BJ)": -1.98, "rev-vdW-DF2": -1.81, "RPBE": -0.73, "ωB97M-V": -2.03}, {"member": "py", "note": "[Ga with 3 Cl, 3 H] + pyridine → [Ga with 3 Cl and 1 py, 3 H]. With 3 Cl, 1 of the surface's own O has changed site. That state's energy includes this, on which the methods can differ much. With 3 Cl, the Ga atom has moved 3.7 Å from its site, and is already partly removed. With 3 Cl and 1 py, 2 of the surface's own O have changed site. That state's energy includes this, on which the methods can differ much. With 3 Cl and 1 py, the Ga atom has moved 4.3 Å from its site, and is already partly removed. With 3 Cl and 1 py, a ligand is mainly bonded to a neighbouring Ga atom. py is pyridine. By a learned potential, the surface with 3 Cl and 1 py on its Ga atom and 3 H on its O atoms is metastable by about 1.1 eV. The whole face can rebuild to a lower form.", "r²SCAN+rVV10": -0.91, "HSE06-D3(BJ)": -0.86, "rev-vdW-DF2": -0.82, "RPBE": -0.16, "ωB97M-V": -0.95}], "agreement": {"margin": 0.03, "all methods but RPBE": {"on_each_member's_sign": {"agree": 12, "disagree": 0}, "on_each_pair's_order": {"agree": 58, "disagree": 2, "too_close_to_tell": 6}}, "all methods": {"on_each_member's_sign": {"agree": 7, "disagree": 5}, "on_each_pair's_order": {"agree": 39, "disagree": 22, "too_close_to_tell": 5}}, "HSE06-D3(BJ) against r²SCAN+rVV10": {"on_each_member's_sign": {"agree": 12, "disagree": 0}, "on_each_pair's_order": {"agree": 62, "disagree": 0, "too_close_to_tell": 4}, "mean_difference": 0.0625, "mean_absolute_difference_as_percent_of_the_mean_size": 7.5, "mean_absolute_difference_in_changes_between_members_as_percent_of_their_mean_size": 12.8}, "rev-vdW-DF2 against r²SCAN+rVV10": {"on_each_member's_sign": {"agree": 12, "disagree": 0}, "on_each_pair's_order": {"agree": 60, "disagree": 0, "too_close_to_tell": 6}, "mean_difference": 0.121, "mean_absolute_difference_as_percent_of_the_mean_size": 12.1, "mean_absolute_difference_in_changes_between_members_as_percent_of_their_mean_size": 17.0}, "ωB97M-V against r²SCAN+rVV10": {"on_each_member's_sign": {"agree": 12, "disagree": 0}, "on_each_pair's_order": {"agree": 62, "disagree": 1, "too_close_to_tell": 3}, "mean_difference": -0.00333, "mean_absolute_difference_as_percent_of_the_mean_size": 5.0, "mean_absolute_difference_in_changes_between_members_as_percent_of_their_mean_size": 10.4}, "RPBE against r²SCAN+rVV10": {"on_each_member's_sign": {"agree": 7, "disagree": 5}, "on_each_pair's_order": {"agree": 41, "disagree": 20, "too_close_to_tell": 5}, "mean_difference": 0.982, "mean_absolute_difference_as_percent_of_the_mean_size": 94.5, "mean_absolute_difference_in_changes_between_members_as_percent_of_their_mean_size": 95.3}}}, {"quantity": "the energy for the atom to leave with its ligands, in eV", "methods_and_checks": ["A model of a step in thermal atomic layer etching. Materials and reagents are varied systematically, so this pair needn't be a known or workable etch. Each value is the energy of its equation's right side less the left, so a large positive one is a very unfavourable step. What isn't in square brackets is a gas. Each gas is the one written molecule, though some would condense or form dimers, as those of Al and Ga do strongly. Plane-wave PAW DFT, with no zero-point terms. Learned potentials proposed the structures, r²SCAN+rVV10 converged them, and any other method is a single point on those. RPBE has no dispersion term, so can put a state that dispersion binds, as it does a large adsorbed molecule, far too high. This sort of step hasn't been checked against measurements on surfaces. With two or more ligands on the atom, one search alone can miss a far lower form. "], "members": [{"member": "CH₃CN", "note": "[Ga with 3 Cl and 1 CH₃CN, 3 H] → [vacancy, 3 H] + GaCl₃(CH₃CN). With 3 Cl and 1 CH₃CN, 1 of the surface's own O has changed site. That state's energy includes this, on which the methods can differ much. With 3 Cl and 1 CH₃CN, the Ga atom has moved 2.8 Å from its site, and is already partly removed. Around the vacancy, 1 of the surface's own O has changed site. That state's energy includes this, on which the methods can differ much. By a learned potential, the surface with 3 Cl and 1 CH₃CN on its Ga atom and 3 H on its O atoms is metastable by about 1.2 eV. The whole face can rebuild to a lower form.", "r²SCAN+rVV10": 3.08, "HSE06-D3(BJ)": 3.15, "rev-vdW-DF2": 2.59, "RPBE": 1.06, "ωB97M-V": 3.0}, {"member": "CO", "note": "[Ga with 3 Cl and 1 CO, 3 H] → [vacancy, 3 H] + GaCl₃(CO). With 3 Cl and 1 CO, 2 of the surface's own O have changed site. That state's energy includes this, on which the methods can differ much. With 3 Cl and 1 CO, the Ga atom has moved 4.3 Å from its site, and is already partly removed. With 3 Cl and 1 CO, a ligand is mainly bonded to a neighbouring Ga atom. Around the vacancy, 1 of the surface's own O has changed site. That state's energy includes this, on which the methods can differ much. By a learned potential, the surface with 3 Cl and 1 CO on its Ga atom and 3 H on its O atoms is metastable by about 1.0 eV. The whole face can rebuild to a lower form.", "r²SCAN+rVV10": 3.23, "HSE06-D3(BJ)": 3.22, "rev-vdW-DF2": 2.66, "RPBE": 1.1, "ωB97M-V": 3.16}, {"member": "DME", "note": "[Ga with 3 Cl and 1 DME, 3 H] → [vacancy, 3 H] + GaCl₃(DME). With 3 Cl and 1 DME, 1 of the surface's own O has changed site. That state's energy includes this, on which the methods can differ much. With 3 Cl and 1 DME, the Ga atom has moved 4.2 Å from its site, and is already partly removed. With 3 Cl and 1 DME, a ligand is mainly bonded to a neighbouring Ga atom. Around the vacancy, 1 of the surface's own O has changed site. That state's energy includes this, on which the methods can differ much. By a learned potential, the surface with 3 Cl and 1 DME on its Ga atom and 3 H on its O atoms is metastable by about 0.9 eV. The whole face can rebuild to a lower form.", "r²SCAN+rVV10": 3.8, "HSE06-D3(BJ)": 3.72, "rev-vdW-DF2": 3.06, "RPBE": 0.62, "ωB97M-V": 3.78}, {"member": "NH₃", "note": "[Ga with 3 Cl and 1 NH₃, 3 H] → [vacancy, 3 H] + GaCl₃(NH₃). With 3 Cl and 1 NH₃, 1 of the surface's own O has changed site. That state's energy includes this, on which the methods can differ much. With 3 Cl and 1 NH₃, the Ga atom has moved 2.5 Å from its site, and is already partly removed. Around the vacancy, 1 of the surface's own O has changed site. That state's energy includes this, on which the methods can differ much. By a learned potential, the surface with 3 Cl and 1 NH₃ on its Ga atom and 3 H on its O atoms is metastable by about 0.9 eV. The whole face can rebuild to a lower form.", "r²SCAN+rVV10": 3.16, "HSE06-D3(BJ)": 3.23, "rev-vdW-DF2": 2.7, "RPBE": 1.23, "ωB97M-V": 3.08}, {"member": "NMe₃", "note": "[Ga with 3 Cl and 1 NMe₃, 3 H] → [vacancy, 3 H] + GaCl₃(NMe₃). With 3 Cl and 1 NMe₃, 2 of the surface's own O have changed site. That state's energy includes this, on which the methods can differ much. With 3 Cl and 1 NMe₃, the Ga atom has moved 4.3 Å from its site, and is already partly removed. With 3 Cl and 1 NMe₃, a ligand is mainly bonded to a neighbouring Ga atom. Around the vacancy, 1 of the surface's own O has changed site. That state's energy includes this, on which the methods can differ much. By a learned potential, the surface with 3 Cl and 1 NMe₃ on its Ga atom and 3 H on its O atoms is metastable by about 0.9 eV. The whole face can rebuild to a lower form.", "r²SCAN+rVV10": 2.93, "HSE06-D3(BJ)": 2.92, "rev-vdW-DF2": 2.39, "RPBE": 0.63, "ωB97M-V": 2.89}, {"member": "N₂H₄", "note": "[Ga with 3 Cl and 1 N₂H₄, 3 H] → [vacancy, 3 H] + GaCl₃(N₂H₄). With 3 Cl and 1 N₂H₄, 1 of the surface's own O has changed site. That state's energy includes this, on which the methods can differ much. With 3 Cl and 1 N₂H₄, the Ga atom has moved 4.1 Å from its site, and is already partly removed. Around the vacancy, 1 of the surface's own O has changed site. That state's energy includes this, on which the methods can differ much. By a learned potential, the surface with 3 Cl and 1 N₂H₄ on its Ga atom and 3 H on its O atoms is metastable by about 0.5 eV. The whole face can rebuild to a lower form.", "r²SCAN+rVV10": 3.92, "HSE06-D3(BJ)": 3.9, "rev-vdW-DF2": 3.3, "RPBE": 1.4, "ωB97M-V": 3.79}, {"member": "PEt₃", "note": "[Ga with 3 Cl and 1 PEt₃, 3 H] → [vacancy, 3 H] + GaCl₃(PEt₃). With 3 Cl and 1 PEt₃, 2 of the surface's own O have changed site. That state's energy includes this, on which the methods can differ much. With 3 Cl and 1 PEt₃, the Ga atom has moved 4.2 Å from its site, and is already partly removed. With 3 Cl and 1 PEt₃, a ligand is mainly bonded to a neighbouring Ga atom. Around the vacancy, 1 of the surface's own O has changed site. That state's energy includes this, on which the methods can differ much. By a learned potential, the surface with 3 Cl and 1 PEt₃ on its Ga atom and 3 H on its O atoms is metastable by about 0.8 eV. The whole face can rebuild to a lower form.", "r²SCAN+rVV10": 3.24, "HSE06-D3(BJ)": 3.26, "rev-vdW-DF2": 2.68, "RPBE": 0.71, "ωB97M-V": 3.23}, {"member": "PMe₃", "note": "[Ga with 3 Cl and 1 PMe₃, 3 H] → [vacancy, 3 H] + GaCl₃(PMe₃). With 3 Cl and 1 PMe₃, 2 of the surface's own O have changed site. That state's energy includes this, on which the methods can differ much. With 3 Cl and 1 PMe₃, the Ga atom has moved 4.2 Å from its site, and is already partly removed. With 3 Cl and 1 PMe₃, a ligand is mainly bonded to a neighbouring Ga atom. Around the vacancy, 1 of the surface's own O has changed site. That state's energy includes this, on which the methods can differ much. By a learned potential, the surface with 3 Cl and 1 PMe₃ on its Ga atom and 3 H on its O atoms is metastable by about 0.8 eV. The whole face can rebuild to a lower form.", "r²SCAN+rVV10": 3.23, "HSE06-D3(BJ)": 3.24, "rev-vdW-DF2": 2.68, "RPBE": 0.85, "ωB97M-V": 3.21}, {"member": "THF", "note": "[Ga with 3 Cl and 1 THF, 3 H] → [vacancy, 3 H] + GaCl₃(THF). With 3 Cl and 1 THF, 2 of the surface's own O have changed site. That state's energy includes this, on which the methods can differ much. With 3 Cl and 1 THF, the Ga atom has moved 4.3 Å from its site, and is already partly removed. With 3 Cl and 1 THF, a ligand is mainly bonded to a neighbouring Ga atom. Around the vacancy, 1 of the surface's own O has changed site. That state's energy includes this, on which the methods can differ much. By a learned potential, the surface with 3 Cl and 1 THF on its Ga atom and 3 H on its O atoms is metastable by about 1.0 eV. The whole face can rebuild to a lower form.", "r²SCAN+rVV10": 3.1, "HSE06-D3(BJ)": 3.09, "rev-vdW-DF2": 2.54, "RPBE": 0.76, "ωB97M-V": 3.06}, {"member": "TMEDA", "note": "[Ga with 3 Cl and 1 TMEDA, 3 H] → [vacancy, 3 H] + GaCl₃(TMEDA). With 3 Cl and 1 TMEDA, 1 of the surface's own O has changed site. That state's energy includes this, on which the methods can differ much. With 3 Cl and 1 TMEDA, the Ga atom has moved 4.3 Å from its site, and is already partly removed. Around the vacancy, 1 of the surface's own O has changed site. That state's energy includes this, on which the methods can differ much. By a learned potential, the surface with 3 Cl and 1 TMEDA on its Ga atom and 3 H on its O atoms is metastable by about 0.4 eV. The whole face can rebuild to a lower form.", "r²SCAN+rVV10": 3.75, "HSE06-D3(BJ)": 3.66, "rev-vdW-DF2": 3.01, "RPBE": 0.28, "ωB97M-V": 3.71}, {"member": "en", "note": "[Ga with 3 Cl and 1 en, 3 H] → [vacancy, 3 H] + GaCl₃(en). With 3 Cl and 1 en, 1 of the surface's own O has changed site. That state's energy includes this, on which the methods can differ much. With 3 Cl and 1 en, the Ga atom has moved 4.0 Å from its site, and is already partly removed. With 3 Cl and 1 en, a ligand is mainly bonded to a neighbouring Ga atom. Around the vacancy, 1 of the surface's own O has changed site. That state's energy includes this, on which the methods can differ much. By a learned potential, the surface with 3 Cl and 1 en on its Ga atom and 3 H on its O atoms is metastable by about 1.2 eV. The whole face can rebuild to a lower form.", "r²SCAN+rVV10": 4.14, "HSE06-D3(BJ)": 4.16, "rev-vdW-DF2": 3.47, "RPBE": 1.48, "ωB97M-V": 4.09}, {"member": "py", "note": "[Ga with 3 Cl and 1 py, 3 H] → [vacancy, 3 H] + GaCl₃(py). With 3 Cl and 1 py, 2 of the surface's own O have changed site. That state's energy includes this, on which the methods can differ much. With 3 Cl and 1 py, the Ga atom has moved 4.3 Å from its site, and is already partly removed. With 3 Cl and 1 py, a ligand is mainly bonded to a neighbouring Ga atom. Around the vacancy, 1 of the surface's own O has changed site. That state's energy includes this, on which the methods can differ much. By a learned potential, the surface with 3 Cl and 1 py on its Ga atom and 3 H on its O atoms is metastable by about 1.1 eV. The whole face can rebuild to a lower form.", "r²SCAN+rVV10": 3.13, "HSE06-D3(BJ)": 3.12, "rev-vdW-DF2": 2.55, "RPBE": 0.84, "ωB97M-V": 3.1}], "agreement": {"margin": 0.03, "all methods but RPBE": {"on_each_member's_sign": {"agree": 12, "disagree": 0}, "on_each_pair's_order": {"agree": 54, "disagree": 3, "too_close_to_tell": 9}}, "all methods": {"on_each_member's_sign": {"agree": 12, "disagree": 0}, "on_each_pair's_order": {"agree": 33, "disagree": 26, "too_close_to_tell": 7}}, "HSE06-D3(BJ) against r²SCAN+rVV10": {"on_each_member's_sign": {"agree": 12, "disagree": 0}, "on_each_pair's_order": {"agree": 56, "disagree": 0, "too_close_to_tell": 10}, "mean_difference": -0.00333, "mean_absolute_difference_as_percent_of_the_mean_size": 1.0, "mean_absolute_difference_in_changes_between_members_as_percent_of_their_mean_size": 12.4}, "rev-vdW-DF2 against r²SCAN+rVV10": {"on_each_member's_sign": {"agree": 12, "disagree": 0}, "on_each_pair's_order": {"agree": 56, "disagree": 2, "too_close_to_tell": 8}, "mean_difference": -0.59, "mean_absolute_difference_as_percent_of_the_mean_size": 17.4, "mean_absolute_difference_in_changes_between_members_as_percent_of_their_mean_size": 22.9}, "ωB97M-V against r²SCAN+rVV10": {"on_each_member's_sign": {"agree": 12, "disagree": 0}, "on_each_pair's_order": {"agree": 58, "disagree": 0, "too_close_to_tell": 8}, "mean_difference": -0.0508, "mean_absolute_difference_as_percent_of_the_mean_size": 1.5, "mean_absolute_difference_in_changes_between_members_as_percent_of_their_mean_size": 8.6}, "RPBE against r²SCAN+rVV10": {"on_each_member's_sign": {"agree": 12, "disagree": 0}, "on_each_pair's_order": {"agree": 35, "disagree": 23, "too_close_to_tell": 8}, "mean_difference": -2.48, "mean_absolute_difference_as_percent_of_the_mean_size": 73.1, "mean_absolute_difference_in_changes_between_members_as_percent_of_their_mean_size": 113.3}}}, {"quantity": "the energy of the whole removal from this site, in eV", "methods_and_checks": ["A model of a step in thermal atomic layer etching. Materials and reagents are varied systematically, so this pair needn't be a known or workable etch. Each value is the energy of its equation's right side less the left, so a large positive one is a very unfavourable step. What isn't in square brackets is a gas. Each gas is the one written molecule, though some would condense or form dimers, as those of Al and Ga do strongly. Plane-wave PAW DFT, with no zero-point terms. Learned potentials proposed the structures, r²SCAN+rVV10 converged them, and any other method is a single point on those. RPBE has no dispersion term, so can put a state that dispersion binds, as it does a large adsorbed molecule, far too high. This sort of step hasn't been checked against measurements on surfaces. With two or more ligands on the atom, one search alone can miss a far lower form. "], "members": [{"member": "CH₃CN", "note": "[surface] + 3 HCl + CH₃CN → [vacancy, 3 H] + GaCl₃(CH₃CN). Around the vacancy, 1 of the surface's own O has changed site. That state's energy includes this, on which the methods can differ much. The whole face can rebuild to a lower form.", "r²SCAN+rVV10": -4.91, "HSE06-D3(BJ)": -4.92, "rev-vdW-DF2": -4.55, "RPBE": -4.54, "ωB97M-V": -4.81}, {"member": "CO", "note": "[surface] + 3 HCl + CO → [vacancy, 3 H] + GaCl₃(CO). Around the vacancy, 1 of the surface's own O has changed site. That state's energy includes this, on which the methods can differ much. The whole face can rebuild to a lower form.", "r²SCAN+rVV10": -4.33, "HSE06-D3(BJ)": -4.35, "rev-vdW-DF2": -4.03, "RPBE": -4.09, "ωB97M-V": -4.19}, {"member": "DME", "note": "[surface] + 3 HCl + DME → [vacancy, 3 H] + GaCl₃(DME). Around the vacancy, 1 of the surface's own O has changed site. That state's energy includes this, on which the methods can differ much. The whole face can rebuild to a lower form.", "r²SCAN+rVV10": -5.05, "HSE06-D3(BJ)": -5.0, "rev-vdW-DF2": -4.65, "RPBE": -4.33, "ωB97M-V": -5.02}, {"member": "NH₃", "note": "[surface] + 3 HCl + NH₃ → [vacancy, 3 H] + GaCl₃(NH₃). Around the vacancy, 1 of the surface's own O has changed site. That state's energy includes this, on which the methods can differ much. The whole face can rebuild to a lower form.", "r²SCAN+rVV10": -5.38, "HSE06-D3(BJ)": -5.39, "rev-vdW-DF2": -5.0, "RPBE": -4.98, "ωB97M-V": -5.29}, {"member": "NMe₃", "note": "[surface] + 3 HCl + NMe₃ → [vacancy, 3 H] + GaCl₃(NMe₃). Around the vacancy, 1 of the surface's own O has changed site. That state's energy includes this, on which the methods can differ much. The whole face can rebuild to a lower form.", "r²SCAN+rVV10": -5.69, "HSE06-D3(BJ)": -5.66, "rev-vdW-DF2": -5.28, "RPBE": -4.98, "ωB97M-V": -5.64}, {"member": "N₂H₄", "note": "[surface] + 3 HCl + N₂H₄ → [vacancy, 3 H] + GaCl₃(N₂H₄). Around the vacancy, 1 of the surface's own O has changed site. That state's energy includes this, on which the methods can differ much. The whole face can rebuild to a lower form.", "r²SCAN+rVV10": -5.5, "HSE06-D3(BJ)": -5.46, "rev-vdW-DF2": -5.1, "RPBE": -4.99, "ωB97M-V": -5.37}, {"member": "PEt₃", "note": "[surface] + 3 HCl + PEt₃ → [vacancy, 3 H] + GaCl₃(PEt₃). Around the vacancy, 1 of the surface's own O has changed site. That state's energy includes this, on which the methods can differ much. The whole face can rebuild to a lower form.", "r²SCAN+rVV10": -5.74, "HSE06-D3(BJ)": -5.81, "rev-vdW-DF2": -5.33, "RPBE": -5.12, "ωB97M-V": -5.59}, {"member": "PMe₃", "note": "[surface] + 3 HCl + PMe₃ → [vacancy, 3 H] + GaCl₃(PMe₃). Around the vacancy, 1 of the surface's own O has changed site. That state's energy includes this, on which the methods can differ much. The whole face can rebuild to a lower form.", "r²SCAN+rVV10": -5.61, "HSE06-D3(BJ)": -5.67, "rev-vdW-DF2": -5.21, "RPBE": -5.1, "ωB97M-V": -5.44}, {"member": "THF", "note": "[surface] + 3 HCl + THF → [vacancy, 3 H] + GaCl₃(THF). Around the vacancy, 1 of the surface's own O has changed site. That state's energy includes this, on which the methods can differ much. The whole face can rebuild to a lower form.", "r²SCAN+rVV10": -5.22, "HSE06-D3(BJ)": -5.17, "rev-vdW-DF2": -4.81, "RPBE": -4.59, "ωB97M-V": -5.16}, {"member": "TMEDA", "note": "[surface] + 3 HCl + TMEDA → [vacancy, 3 H] + GaCl₃(TMEDA). Around the vacancy, 1 of the surface's own O has changed site. That state's energy includes this, on which the methods can differ much. The whole face can rebuild to a lower form.", "r²SCAN+rVV10": -5.62, "HSE06-D3(BJ)": -5.59, "rev-vdW-DF2": -5.2, "RPBE": -4.72, "ωB97M-V": -5.6}, {"member": "en", "note": "[surface] + 3 HCl + en → [vacancy, 3 H] + GaCl₃(en). Around the vacancy, 1 of the surface's own O has changed site. That state's energy includes this, on which the methods can differ much. The whole face can rebuild to a lower form.", "r²SCAN+rVV10": -5.63, "HSE06-D3(BJ)": -5.61, "rev-vdW-DF2": -5.21, "RPBE": -4.92, "ωB97M-V": -5.53}, {"member": "py", "note": "[surface] + 3 HCl + pyridine → [vacancy, 3 H] + GaCl₃(py). Around the vacancy, 1 of the surface's own O has changed site. That state's energy includes this, on which the methods can differ much. The whole face can rebuild to a lower form.", "r²SCAN+rVV10": -5.51, "HSE06-D3(BJ)": -5.53, "rev-vdW-DF2": -5.14, "RPBE": -4.98, "ωB97M-V": -5.43}], "agreement": {"margin": 0.03, "all methods but RPBE": {"on_each_member's_sign": {"agree": 12, "disagree": 0}, "on_each_pair's_order": {"agree": 58, "disagree": 3, "too_close_to_tell": 5}}, "all methods": {"on_each_member's_sign": {"agree": 12, "disagree": 0}, "on_each_pair's_order": {"agree": 45, "disagree": 12, "too_close_to_tell": 9}}, "HSE06-D3(BJ) against r²SCAN+rVV10": {"on_each_member's_sign": {"agree": 12, "disagree": 0}, "on_each_pair's_order": {"agree": 61, "disagree": 0, "too_close_to_tell": 5}, "mean_difference": 0.0025, "mean_absolute_difference_as_percent_of_the_mean_size": 0.6, "mean_absolute_difference_in_changes_between_members_as_percent_of_their_mean_size": 10.7}, "rev-vdW-DF2 against r²SCAN+rVV10": {"on_each_member's_sign": {"agree": 12, "disagree": 0}, "on_each_pair's_order": {"agree": 62, "disagree": 0, "too_close_to_tell": 4}, "mean_difference": 0.39, "mean_absolute_difference_as_percent_of_the_mean_size": 7.3, "mean_absolute_difference_in_changes_between_members_as_percent_of_their_mean_size": 7.9}, "ωB97M-V against r²SCAN+rVV10": {"on_each_member's_sign": {"agree": 12, "disagree": 0}, "on_each_pair's_order": {"agree": 59, "disagree": 1, "too_close_to_tell": 6}, "mean_difference": 0.0933, "mean_absolute_difference_as_percent_of_the_mean_size": 1.7, "mean_absolute_difference_in_changes_between_members_as_percent_of_their_mean_size": 12.9}, "RPBE against r²SCAN+rVV10": {"on_each_member's_sign": {"agree": 12, "disagree": 0}, "on_each_pair's_order": {"agree": 48, "disagree": 8, "too_close_to_tell": 10}, "mean_difference": 0.571, "mean_absolute_difference_as_percent_of_the_mean_size": 10.7, "mean_absolute_difference_in_changes_between_members_as_percent_of_their_mean_size": 47.9}}}, {"quantity": "the energy of the whole removal from the bulk crystal, in eV", "methods_and_checks": ["A model of a step in thermal atomic layer etching. Materials and reagents are varied systematically, so this pair needn't be a known or workable etch. Each value is the energy of its equation's right side less the left, so a large positive one is a very unfavourable step. What isn't in square brackets is a gas. Each gas is the one written molecule, though some would condense or form dimers, as those of Al and Ga do strongly. Plane-wave PAW DFT, with no zero-point terms. Learned potentials proposed the structures, r²SCAN+rVV10 converged them, and any other method is a single point on those. RPBE has no dispersion term, so can put a state that dispersion binds, as it does a large adsorbed molecule, far too high. This sort of step hasn't been checked against measurements on surfaces. With two or more ligands on the atom, one search alone can miss a far lower form. "], "members": [{"member": "CH₃CN", "note": "[Ga's share of the crystal] + 3 HCl + CH₃CN → GaCl₃(CH₃CN) + 1.5 H₂O.", "r²SCAN+rVV10": -0.93, "HSE06-D3(BJ)": -1.04, "rev-vdW-DF2": -1.02, "RPBE": -1.62, "ωB97M-V": -0.88}, {"member": "CO", "note": "[Ga's share of the crystal] + 3 HCl + CO → GaCl₃(CO) + 1.5 H₂O.", "r²SCAN+rVV10": -0.35, "HSE06-D3(BJ)": -0.47, "rev-vdW-DF2": -0.5, "RPBE": -1.17, "ωB97M-V": -0.26}, {"member": "DME", "note": "[Ga's share of the crystal] + 3 HCl + DME → GaCl₃(DME) + 1.5 H₂O.", "r²SCAN+rVV10": -1.07, "HSE06-D3(BJ)": -1.13, "rev-vdW-DF2": -1.13, "RPBE": -1.4, "ωB97M-V": -1.09}, {"member": "NH₃", "note": "[Ga's share of the crystal] + 3 HCl + NH₃ → GaCl₃(NH₃) + 1.5 H₂O.", "r²SCAN+rVV10": -1.4, "HSE06-D3(BJ)": -1.51, "rev-vdW-DF2": -1.47, "RPBE": -2.05, "ωB97M-V": -1.35}, {"member": "NMe₃", "note": "[Ga's share of the crystal] + 3 HCl + NMe₃ → GaCl₃(NMe₃) + 1.5 H₂O.", "r²SCAN+rVV10": -1.71, "HSE06-D3(BJ)": -1.78, "rev-vdW-DF2": -1.76, "RPBE": -2.06, "ωB97M-V": -1.7}, {"member": "N₂H₄", "note": "[Ga's share of the crystal] + 3 HCl + N₂H₄ → GaCl₃(N₂H₄) + 1.5 H₂O.", "r²SCAN+rVV10": -1.52, "HSE06-D3(BJ)": -1.58, "rev-vdW-DF2": -1.57, "RPBE": -2.07, "ωB97M-V": -1.43}, {"member": "PEt₃", "note": "[Ga's share of the crystal] + 3 HCl + PEt₃ → GaCl₃(PEt₃) + 1.5 H₂O.", "r²SCAN+rVV10": -1.76, "HSE06-D3(BJ)": -1.94, "rev-vdW-DF2": -1.81, "RPBE": -2.2, "ωB97M-V": -1.66}, {"member": "PMe₃", "note": "[Ga's share of the crystal] + 3 HCl + PMe₃ → GaCl₃(PMe₃) + 1.5 H₂O.", "r²SCAN+rVV10": -1.63, "HSE06-D3(BJ)": -1.8, "rev-vdW-DF2": -1.68, "RPBE": -2.18, "ωB97M-V": -1.51}, {"member": "THF", "note": "[Ga's share of the crystal] + 3 HCl + THF → GaCl₃(THF) + 1.5 H₂O.", "r²SCAN+rVV10": -1.24, "HSE06-D3(BJ)": -1.29, "rev-vdW-DF2": -1.29, "RPBE": -1.67, "ωB97M-V": -1.23}, {"member": "TMEDA", "note": "[Ga's share of the crystal] + 3 HCl + TMEDA → GaCl₃(TMEDA) + 1.5 H₂O.", "r²SCAN+rVV10": -1.64, "HSE06-D3(BJ)": -1.72, "rev-vdW-DF2": -1.68, "RPBE": -1.8, "ωB97M-V": -1.66}, {"member": "en", "note": "[Ga's share of the crystal] + 3 HCl + en → GaCl₃(en) + 1.5 H₂O.", "r²SCAN+rVV10": -1.65, "HSE06-D3(BJ)": -1.73, "rev-vdW-DF2": -1.69, "RPBE": -2.0, "ωB97M-V": -1.59}, {"member": "py", "note": "[Ga's share of the crystal] + 3 HCl + pyridine → GaCl₃(py) + 1.5 H₂O.", "r²SCAN+rVV10": -1.53, "HSE06-D3(BJ)": -1.65, "rev-vdW-DF2": -1.62, "RPBE": -2.06, "ωB97M-V": -1.5}], "agreement": {"margin": 0.03, "all methods but RPBE": {"on_each_member's_sign": {"agree": 12, "disagree": 0}, "on_each_pair's_order": {"agree": 58, "disagree": 3, "too_close_to_tell": 5}}, "all methods": {"on_each_member's_sign": {"agree": 12, "disagree": 0}, "on_each_pair's_order": {"agree": 45, "disagree": 12, "too_close_to_tell": 9}}, "HSE06-D3(BJ) against r²SCAN+rVV10": {"on_each_member's_sign": {"agree": 12, "disagree": 0}, "on_each_pair's_order": {"agree": 61, "disagree": 0, "too_close_to_tell": 5}, "mean_difference": -0.101, "mean_absolute_difference_as_percent_of_the_mean_size": 7.4, "mean_absolute_difference_in_changes_between_members_as_percent_of_their_mean_size": 11.0}, "rev-vdW-DF2 against r²SCAN+rVV10": {"on_each_member's_sign": {"agree": 12, "disagree": 0}, "on_each_pair's_order": {"agree": 62, "disagree": 0, "too_close_to_tell": 4}, "mean_difference": -0.0658, "mean_absolute_difference_as_percent_of_the_mean_size": 4.8, "mean_absolute_difference_in_changes_between_members_as_percent_of_their_mean_size": 7.1}, "ωB97M-V against r²SCAN+rVV10": {"on_each_member's_sign": {"agree": 12, "disagree": 0}, "on_each_pair's_order": {"agree": 59, "disagree": 1, "too_close_to_tell": 6}, "mean_difference": 0.0475, "mean_absolute_difference_as_percent_of_the_mean_size": 4.0, "mean_absolute_difference_in_changes_between_members_as_percent_of_their_mean_size": 12.5}, "RPBE against r²SCAN+rVV10": {"on_each_member's_sign": {"agree": 12, "disagree": 0}, "on_each_pair's_order": {"agree": 48, "disagree": 8, "too_close_to_tell": 10}, "mean_difference": -0.488, "mean_absolute_difference_as_percent_of_the_mean_size": 35.6, "mean_absolute_difference_in_changes_between_members_as_percent_of_their_mean_size": 48.0}}}]}